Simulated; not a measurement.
{"subject": "Segregation of Ti to the Σ3 (111)[1-10] symmetric tilt boundary of Al (fcc)", "series": ["Guests at the Σ3 (111)[1-10] symmetric tilt boundary of Al (fcc), in which the guest changes", "Ti at the grain boundaries of Al (fcc), in which the boundary changes", "Ti at the Σ3 (111)[1-10] symmetric tilt boundary of fcc metals, in which the host changes"], "method": "Plane-wave PAW r²SCAN, at a cutoff of 360 eV, with no spin–orbit coupling, zero-point energy or entropy. The periodic cell has 144 sites and one guest for every 0.83 nm² of the boundary, 9.8 Å from its images. Its size is fixed, and its second boundary, whose atoms are held, is 13.9 Å away. The learned potential PET-MAD proposed forms at the boundary from 15 starts. r²SCAN relaxed 2 of those forms, mostly the likeliest to be lowest. The perfect crystal, in a cell of 256 sites, was searched likewise. The starts had the guest both on sites and in holes, and an atom that it replaces goes to the perfect crystal. A guest beside a vacancy wasn't tried, and a large one may lie lower there. Relaxations ran to 0.015 eV/Å, looser than the program's default, on 6 k-points with a Gaussian smearing of 0.25 eV. Each energy is a single point on 24 k-points, at a smearing of 0.15 eV, with a search for lower electronic states, extrapolated to no smearing. In those the program solves a few k-points and interpolates to the rest, which isn't its default, and the search's trials take a coarser mesh. The other cells' meshes are about as dense. The other methods are such single points on r²SCAN's lowest structures, scaled to their own volume of Al: PBEsol (330 eV, lengths × 1.0048) and RPBE (330 eV, lengths × 1.0177). Neighbours are an element's atoms up to 1.25 times as far as its nearest. A segregation energy is a form's energy less that of the guest's lowest form in the perfect crystal, so a negative one means that the boundary binds it. Whether the guest would dissolve or precipitate isn't tested.", "known_errors": "In our tests on 14 cases in metals, twice the area moved the lowest segregation energy by 0.04 eV on average (6% of the mean size, and at most 0.20 eV), and the change in the work of separation by 0.05 eV on average (5% of the mean size, and at most 0.39 eV). Harder searches on other potentials found a form over 0.05 eV lower, in the bulk or at the boundary, in none of 40 random cases, and on the faces in 1 of 40.", "lab_check": "This sort missed its lab check, of segregation energies in metals. Differences between guests' enthalpies in one metal were off by 0.43 eV, or 139% of their measured size. The median of three of our higher-energy boundaries stood for a polycrystal. Ours is the lowest site's energy at 0 K, while a measurement is made hot, and averages over many sites.", "clean_boundary": {"method": "r²SCAN", "crystal": "fcc", "sigma": 3, "disorientation_deg": 60.0, "energy_J_m2": 0.067, "excess_volume_A": 0.03, "work_of_separation_J_m2": 1.82, "roomiest_hole_radius_A": 2.0, "roomiest_hole_radius_in_the_bulk_A": 2.0, "repeat_in_coincidence_cells": 1, "found_by": "A search of 4,520 trials on interatomic potentials, ranked by the learned PET-MAD, varied the grains' slide, the boundary's number of atoms and its repeat, at the crystal's composition. r²SCAN relaxed the lowest candidates, and this is the lowest of those that ended soundly, or the simplest that ties with it."}, "doubts": ["Some of these results are doubtful; see the notes after them."], "in_the_perfect_crystal": [{"form": "in place of Al", "r²SCAN": {"site_without_the_guest": {"neighbours": "12 Al at a mean 2.82 Å", "Voronoi_volume_A3": 15.9}, "guest_to_neighbours_A": {"Al": [2.8, 2.8, 2.8, 2.8, 2.8, 2.8, 2.8, 2.8, 2.8, 2.8, 2.81, 2.81]}, "guest_Voronoi_volume_A3": 15.6, "largest_move_of_the_host_A": 0.03, "guest_Bader_charge_e": 0.91}}], "at_the_boundary": [{"form": "in place of Al, on the plane", "such_places_per_nm2": 14.47, "r²SCAN": {"site_without_the_guest": {"neighbours": "12 Al at a mean 2.83 Å", "Voronoi_volume_A3": 16.1}, "guest_to_neighbours_A": {"Al": [2.8, 2.81, 2.81, 2.81, 2.81, 2.81, 2.81, 2.81, 2.81, 2.81, 2.82, 2.82]}, "guest_Voronoi_volume_A3": 15.7, "largest_move_of_the_host_A": 0.05, "guest_Bader_charge_e": 0.9, "segregation_energy_eV": 0.0}}, {"form": "in place of Al, 2.3 Å from the plane", "such_places_per_nm2": 28.94, "r²SCAN": {"site_without_the_guest": {"neighbours": "12 Al at a mean 2.82 Å", "Voronoi_volume_A3": 16.0}, "guest_to_neighbours_A": {"Al": [2.79, 2.79, 2.79, 2.81, 2.81, 2.81, 2.81, 2.82, 2.82, 2.84, 2.84, 2.84]}, "guest_Voronoi_volume_A3": 15.7, "largest_move_of_the_host_A": 0.05, "guest_Bader_charge_e": 0.91, "segregation_energy_eV": 0.03}}], "lowest_form": {"segregation_energy_eV": {"r²SCAN": 0.0, "PBEsol": -0.03, "RPBE": -0.04}, "agreement": "In r²SCAN, PBEsol and RPBE the value is within 0.05 eV of zero."}, "cohesion": {"method": "The cell is parted at the weakest cut that was found for the clean boundary (others may be as weak) by 13 Å of vacuum, with a dipole correction, and relaxed. The change in the work of separation is the guest's energy on the faces less that in its lowest form at the boundary (Rice and Wang's measure), so a positive one strengthens it and a negative one embrittles it. This is ideal brittle parting, with no plasticity, and it matters only as far as the guest gathers there. r²SCAN relaxed 3 of the potential's forms on the faces.", "lab_check": "This sort passed its lab check, of the sign of a guest's effect on cohesion in metals. Most of those measurements are loose, and the size of the change is unchecked.", "with_the_guest_in_its_lowest_form_on_or_just_under_either_face": {"form": "in place of Al, 2.5 Å beneath the outermost plane of a face", "r²SCAN": {"site_without_the_guest": {"neighbours": "12 Al at a mean 2.84 Å", "Voronoi_volume_A3": 16.1}, "guest_to_neighbours_A": {"Al": [2.8, 2.8, 2.8, 2.8, 2.8, 2.8, 2.8, 2.8, 2.8, 2.86, 2.86, 2.86]}, "guest_Voronoi_volume_A3": 15.8, "largest_move_of_the_host_A": 0.2, "guest_Bader_charge_e": 0.91, "change_in_work_function_eV": 0.03, "segregation_energy_eV": 0.1}, "change_in_work_of_separation_eV_per_guest": {"r²SCAN": 0.1, "PBEsol": 0.18, "RPBE": 0.19}, "at_this_coverage": {"r²SCAN": {"J_m2": 0.02, "percent_of_the_clean_work": 1.1}}, "agreement": "The methods agree on the sign. In r²SCAN, PBEsol and RPBE it raises the work of separation of the boundary. They span 0.09 eV, or 47% of the largest."}, "with_the_guest_left_where_that_cut_finds_it": {"form": "in place of Al, 0.3 Å beneath the outermost plane of a face", "r²SCAN": {"site_without_the_guest": {"neighbours": "9 Al at a mean 2.83 Å"}, "guest_to_neighbours_A": {"Al": [2.76, 2.76, 2.76, 2.81, 2.81, 2.81, 2.81, 2.81, 2.81]}, "largest_move_of_the_host_A": 0.23, "guest_Bader_charge_e": 0.91, "change_in_work_function_eV": -0.03, "segregation_energy_eV": 0.43}, "change_in_work_of_separation_eV_per_guest": {"r²SCAN": 0.43, "PBEsol": 0.56, "RPBE": 0.5}, "at_this_coverage": {"r²SCAN": {"J_m2": 0.08, "percent_of_the_clean_work": 4.6}}, "agreement": "The methods agree on the sign. In r²SCAN, PBEsol and RPBE it raises the work of this parting, which isn't the easiest. They span 0.13 eV, or 23% of the largest."}}, "structure": {"about": "The lowest form at the boundary, relaxed in r²SCAN, in Å, from the guest outwards. The boundary is normal to z.", "cell": [[8.474, 4.892, 0.0], [-8.474, 4.892, 0.0], [0.0, 0.0, 27.727]], "atoms": "Ti 0.00 0.00 0.00; Al 1.40 0.81 -2.29; Al 2.81 -0.01 0.00; Al 1.40 2.44 0.00; Al -1.41 -2.43 0.01; Al -2.81 -0.01 0.01; Al 1.40 0.81 2.30; Al 1.41 -2.43 0.01; Al -1.40 2.44 0.01; Al -1.41 0.81 -2.29; Al -0.01 -1.62 -2.29; Al 0.00 -1.62 2.30; Al -1.40 0.81 2.30; Al 0.00 3.29 -2.33; Al 2.85 -1.65 -2.33; Al -2.86 -1.65 -2.33; Al 2.85 -1.65 2.34; Al 0.00 3.29 2.34; Al -2.86 -1.65 2.34; Al 4.22 0.80 -2.32; Al 2.80 3.25 -2.32; Al 4.21 0.80 2.33; Al 2.80 3.25 2.33; Al 1.42 -4.06 -2.32; Al -2.80 3.25 -2.32; Al -4.22 0.80 -2.32; Al -1.42 -4.06 -2.32; Al 1.41 -0.82 -4.61; Al -0.01 1.63 -4.61; Al 1.42 -4.06 2.33; Al -2.80 3.25 2.33; Al -1.42 -4.05 2.33; Al -4.22 0.79 2.33; Al 4.23 -2.44 0.01; Al 0.00 4.89 0.01; Al -4.24 -2.45 0.01; Al 1.41 -0.82 4.61; Al 0.00 1.63 4.61; Al -1.43 -0.82 -4.61; Al -1.42 -0.82 4.62; Al 2.81 1.62 -4.62; Al 5.65 0.00 0.01; Al -5.65 0.00 0.01; Al 2.81 1.62 4.63; Al -2.83 1.62 -4.62; Al -0.01 -3.26 -4.62; Al -0.01 -3.26 4.63; Al -2.82 1.62 4.63; Al 4.24 -0.83 -4.63; Al 4.24 -0.83 4.64; Al -4.25 -0.83 -4.63; Al -4.25 -0.83 4.63; Al -0.01 -0.01 -6.91; Al -0.01 -0.01 6.92; Al 5.63 1.62 -4.63; Al 5.63 1.62 4.63; Al 1.40 2.44 -6.93; Al 2.81 0.00 -6.93; Al -5.65 1.62 -4.63; Al 2.81 -0.01 6.93; Al 1.40 2.44 6.93; Al -5.65 1.62 4.63; Al -1.42 2.44 -6.93; Al 1.40 -2.45 -6.93; Al -2.83 -0.01 -6.93; Al -1.42 -2.45 -6.93; Al 1.40 -2.45 6.93; Al -1.42 2.44 6.93; Al -1.42 -2.45 6.94; Al -2.83 -0.01 6.94; Al 7.06 -0.81 -4.63; Al 4.23 2.44 -6.93; Al 4.22 2.44 6.94; Al 7.06 -0.81 4.63; Al -4.24 2.44 -6.93; Al -4.24 2.44 6.93; Al -7.07 -0.81 -4.63; Al -7.07 -0.81 4.64; Al 5.64 0.00 -6.93; Al 5.64 -0.01 6.94; Al -5.66 0.00 -6.93; Al -5.66 0.00 6.94; Al 1.41 0.81 -9.24; Al 1.40 0.81 9.24; Al -1.42 0.81 -9.24; Al -0.01 -1.63 -9.24; Al -1.42 0.81 9.24; Al -0.01 -1.64 9.24; Al 2.81 -1.63 -9.24; Al -0.01 3.25 -9.24; Al 2.81 -1.64 9.24; Al -0.01 3.25 9.24; Al -2.83 -1.63 -9.24; Al -2.84 -1.64 9.24; Al 4.23 0.81 -9.24; Al 2.82 3.26 -9.24; Al 4.22 0.81 9.24; Al 2.81 3.25 9.24; Al 1.40 -4.08 -9.24; Al -2.83 3.26 -9.24; Al -2.84 3.25 9.24; Al 1.40 -4.08 9.24; Al -4.25 0.81 -9.24; Al -4.25 0.81 9.24; Al 8.47 0.00 -6.93; Al 8.47 0.00 6.93; Al 7.05 0.81 9.24; Al 7.05 0.81 -9.24; Al -0.01 1.62 -11.54; Al 1.40 -0.82 -11.54; Al -0.02 1.62 11.54; Al 1.39 -0.82 11.54; Al -1.43 -0.82 -11.54; Al -1.43 -0.83 11.54; Al 2.81 1.62 11.54; Al 2.81 1.62 -11.54; Al -0.01 -3.27 -11.54; Al -2.84 1.62 -11.54; Al -0.02 -3.27 11.54; Al -2.84 1.62 11.54; Al 1.40 4.07 -11.54; Al 4.22 -0.82 -11.54; Al 1.40 4.07 11.54; Al 4.22 -0.82 11.54; Al 2.81 -3.27 11.54; Al -1.43 4.07 11.54; Al -4.25 -0.82 -11.54; Al -4.25 -0.82 11.54; Al 5.64 1.62 -11.54; Al 5.63 1.62 11.54; Al -5.66 1.62 -11.54; Al 7.05 -0.82 -11.54; Al -0.02 -0.01 13.86; Al 1.40 2.44 13.86; Al 2.81 -0.01 13.86; Al -1.43 2.44 13.86; Al 1.40 -2.46 13.86; Al -1.43 -2.46 13.86; Al -2.84 -0.01 13.86; Al 4.22 2.44 13.86; Al -4.25 2.44 13.86; Al 5.63 -0.01 13.86; Al -5.67 -0.01 13.86; Al 8.46 -0.01 13.86"}, "notes_on_the_results": {"doubts": ["In our tests transition metals in aluminium still felt their images in cells of this size, so the values may be off by about 0.1 eV, which can be all of a weak binding."]}, "run_times": ["relaxations with the learned potential PET-MAD, which propose the guest's sites, 3 runs (144 to 256 atoms): 210 to 342 s each on 16 vCPUs (AMD EPYC, Intel Xeon).", "r²SCAN relaxation, 13 runs (144 to 257 atoms): 46 to 487 s each on 8 vCPUs (AMD EPYC, AMD EPYC 9755, Intel Xeon).", "r²SCAN single point, with a search for lower electronic states, in the DFT code (256 atoms): 18 s on one H200.", "r²SCAN single point, with a search for lower electronic states, in the DFT code (256 atoms): 140 s on 32 vCPUs (AMD EPYC).", "PBEsol stresses of the perfect crystal, for its lattice, in the DFT code (1 atoms): 4 s on 16 vCPUs (AMD EPYC).", "PBEsol single point, with a search for lower electronic states, in the DFT code, 5 runs (144 to 256 atoms): 14 to 21 s each on one H100.", "RPBE stresses of the perfect crystal, for its lattice, in the DFT code (1 atoms): 4 s on 16 vCPUs (AMD EPYC).", "RPBE single point, with a search for lower electronic states, in the DFT code, 5 runs (144 to 256 atoms): 14 to 25 s each on one H100.", "r²SCAN single point, with a search for lower electronic states, in the DFT code, 6 runs (144 atoms): 135 to 572 s each on 16 vCPUs (AMD EPYC, Intel Xeon).", "PBEsol single point, with a search for lower electronic states, in the DFT code, 2 runs (144 atoms): 88 to 105 s each on 16 vCPUs (Intel Xeon).", "RPBE single point, with a search for lower electronic states, in the DFT code, 2 runs (144 atoms): 100 to 195 s each on 16 vCPUs (Intel Xeon)."]}